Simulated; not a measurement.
{"formula": "Ag3Ga2AlSe6", "space_group": "I-4", "property": "band gap", "method": {"name": "HSE06, without phonons or spin–orbit coupling, but for the values that name the coupling", "program": "dft", "known_error": "In our tests on 80 compounds of Cu or Ag, HSE06 missed the measured gap by 0.35 eV on average, and was usually too narrow."}, "values": {"band_gap_eV": 1.69, "gap_type": "direct", "valence_top_at": "Γ", "conduction_bottom_at": "Γ", "least_direct_gap_eV": 1.69, "band_gap_with_spin_orbit_eV": 1.65}, "structure": {"cell": {"a": 6.013, "c": 32.902}, "sites": [["Ag", "2a", 0, 0, 0], ["Ag", "2c", 0, 0.5, 0.25], ["Ag", "4e", 0, 0, 0.3341], ["Ag", "4f", 0, 0.5, 0.5832], ["Ga", "2b", 0, 0, 0.5], ["Ga", "2d", 0, 0.5, 0.75], ["Ga", "4e", 0, 0, 0.1667], ["Al", "4f", 0, 0.5, 0.0832], ["Se", "8g", 0.2147, 0.2506, 0.1244], ["Se", "8g", 0.2151, 0.251, 0.4581], ["Se", "8g", 0.2182, 0.2505, 0.7918]], "relaxed_in": "r²SCAN", "starting_structure": "a guess, made by putting other elements into another crystal's structure, and relaxing or resizing it with learned potentials"}, "ground_state": {"method": "r²SCAN", "program": "dft", "energy_above_hull_meV_per_atom": 0, "band_gap_eV": 1.13, "magnetic_order": "none"}, "notes_on_the_results": {"notes": ["The gap with spin–orbit coupling is HSE06's, less the 0.04 eV that the coupling takes from the gap in r²SCAN on this structure."]}, "run_times": {"this_property": ["HSE06 single point with band energies (24 atoms, 25 k-points, bands at 5 k-points): 90 s on 32 vCPUs (AMD EPYC).", "r²SCAN+SOC single point with band energies (24 atoms, 25 k-points, with a search for the band edges over many further k-points): 2.2 min on 16 vCPUs (AMD EPYC).", "Together these used 83 vCPU-minutes.", "Of these, the runs added for a study of the band edges with spin–orbit coupling (methods run: r²SCAN+SOC) used 35 vCPU-minutes.", "A calculation may also rest on runs that weren't added for it."]}}